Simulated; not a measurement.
{"property": "binding of a point defect to a dislocation", "host": "Au", "host_structure": "fcc", "dislocation": "1/2⟨110⟩ 60° dislocation", "burgers_vector": "1/2⟨110⟩, 2.89 Å long", "line": "⟨110⟩", "glide_plane": "{111}", "defect": "Sb in place of Au", "series": ["Substitutes for Au, and its vacancy, at the 1/2⟨110⟩ 60° dislocation in Au, by defect", "Sb in place of Au at the dislocations of Au, by dislocation", "Substitutional Sb at the 1/2⟨110⟩ 60° dislocation in fcc elements, by host"], "definition": "The defect's energy in the perfect crystal less that at its best place found at the core, each over the same cell without it, so that a positive value means attraction. The defect is defined by the atoms added and removed, and may take any shape.", "cell": "A periodic cell of 630 atoms, 8.7 Å long along the line, has two straight dislocations of opposite sign. Each lies 22 Å from the nearest other, and the cell was strained to cancel its mean normal stresses across the line, which leaves shear stresses of up to 0.6 GPa. Like dislocations repeat every 44 Å on a glide plane, which makes a split or spread core narrower than a lone one. One dislocation takes the defect.", "method": "Plane-wave PAW DFT in our DFT code, at 0 K, with no vibrations or spin–orbit coupling. Every run has a cutoff of 330 eV (the middle of its fade, and below the program's default for many elements), with our DFT code's larger frozen core for Au, and Gaussian smearing of 0.25 eV. PBEsol relaxed the structures, at its own lattice. The values in r²SCAN and RPBE are single points on those, scaled to each one's own volume. Each supercell's energy follows our DFT code's search for lower electronic states, magnetic ones included. The reference is a perfect supercell of 243 atoms with the same length along the line. Forces are under 0.02 eV/Å, with the atoms over 12 Å across the line from the defect held, on a 1×1×2 k-mesh that is shifted by a quarter step. Half-shifted meshes of 2×2×7 and 3×3×7 in the two cells, run from the same moments with no new search, change PBEsol's binding by -0.11 eV, which is added to each method's value. They also decide between places within 0.08 eV.", "search": "At the core the learned potential PET-MAD made 41 relaxations, from unlike sites and from random leaps. DFT relaxed 6 structures: the lowest of those and some sites picked for their strain or bonding. The perfect crystal was searched likewise, with 1 in DFT.", "known_errors": "This kind of calculation narrowly missed its check against measurements. r²SCAN gave 9 of 13 bindings within a factor of 1.5 (median error 18%), while H in Al, N in Fe, O in Ta and Ag in Al were 36 to 70% too weak. Differences between like cases had 13 of 16 signs right, but a median error of 53%, where 50% was allowed. That covers only the hosts Al, Fe, Ni, Cu, Ag, Ta and W. In a test with embedded-atom potentials, this cell bound a vacancy 15% more strongly in Al and 26% more strongly in Cu than a cell over twice as wide. In 5 DFT repeats, a line at least half as long again changed the binding by 0.015 eV (3%) on average. In 11 random cases, a search twice as wide and from another seed changed none by over 0.03 eV (3%). On nine bindings in Al, Cu, Mo and W, eight of them in smaller cells, r²SCAN in VASP differed by 0.012 eV (2%) on average, and by at most 0.035 eV (9%). On 27 in Al, Nb and Ta it differed by 0.029 eV (4%) on average, and most for Fe, whose moments differed too: by 0.12 eV (14%) in Ta, and by 0.23 eV in Nb, where our DFT code found no binding. In 58 tests of r²SCAN, PBEsol and RPBE on small cells, these settings gave forces within 0.5% of those at 600 eV with the default cores.", "doubts": ["Some of these results are doubtful; see the notes after them."], "binding_energy_eV": {"PBEsol": 0.35, "r²SCAN": 0.29, "RPBE": 0.21}, "agreement": "All find attraction. They span 0.14 eV, or 49% of their mean size.", "by_place": {"about": "PBEsol's binding at each unlike place that it relaxed, on the relaxations' mesh, plus the finer meshes' change of the best place's binding. So the other rows can be 0.1 eV off.", "columns": ["x from the core's middle (Å)", "y", "the clean site's volume (% over the crystal's)", "nearest atoms", "binding (eV)"], "rows": [[4.7, 2.2, 4.1, "12 Au at 2.83–3.43 Å", 0.35], [-3.2, 2.1, 4.7, "12 Au at 2.86–3.21 Å", 0.31], [-0.6, 2.1, 3.7, "12 Au at 2.86–3.18 Å", 0.3], [-3.5, -0.2, -1.3, "12 Au at 2.80–3.44 Å", 0.01], [-5.8, -0.2, -1.2, "11 Au at 2.80–3.07 Å", 0.0], [-15.5, 0.1, -0.1, "12 Au at 2.88–2.99 Å", -0.01, "between the dislocations"]]}, "structures_in_PBEsol": {"about": "Of the main states. Atoms are given in Å from the guest, with z along the line, and at the core y normal to {111}. The crystal's nearest neighbours are 2.89 Å apart. A Löwdin charge depends on its basis, and suits only a comparison of the two places.", "clean_core": {"atoms_unlike_the_crystal's_by_common_neighbour_analysis_in_2.89_ang_of_line": {"hcp": 7, "other": 5}}, "at_the_core": {"ang_from_the_core's_middle": 5.2, "side": "away from the extra half-plane (stretched)", "clean_site's_Voronoi_volume_percent_over_the_crystal's": 4.1, "nearest_atoms": "12 Au at 2.83–3.43 Å", "ang_off_its_site": 0.11, "host_atoms_that_moved_over_0.3_bonds": 0, "Lowdin_charge_e": -0.39, "moment_added_to_the_cell_muB": 0.0, "atoms": ["Sb 0.00 0.00 0.00", "Au -1.08 2.25 -1.34", "Au 2.76 0.00 -0.82", "Au 1.45 -2.48 -0.34", "Au 1.70 2.28 0.54", "Au -0.99 -2.42 1.25", "Au -0.09 -0.02 2.90", "Au -0.12 -0.03 -2.93", "Au -1.05 2.28 1.59", "Au -2.77 -0.07 1.42", "Au -0.99 -2.45 -1.65", "Au -2.76 -0.07 -1.50", "Au 2.71 0.01 2.09", "Au 1.62 2.24 -2.37", "Au 1.43 -2.44 2.56", "Au -3.39 -2.46 -0.12", "Au 1.42 -2.43 -3.22", "Au -3.65 2.22 0.05"]}, "in_the_perfect_crystal": {"nearest_atoms": "12 Au at 2.91–2.94 Å", "ang_off_its_site": 0.01, "host_atoms_that_moved_over_0.3_bonds": 0, "Lowdin_charge_e": -0.4, "moment_added_to_the_cell_muB": 0.0, "atoms": ["Sb 0.00 0.00 0.00", "Au 0.00 0.00 -2.91", "Au 0.00 0.00 2.91", "Au 1.69 2.39 0.00", "Au 0.85 -2.40 -1.46", "Au -1.69 -2.39 0.00", "Au -0.85 2.40 1.46", "Au -2.55 0.00 -1.46", "Au -0.85 2.40 -1.46", "Au 0.85 -2.40 1.46", "Au 2.55 0.00 1.46", "Au 2.54 0.00 -1.47", "Au -2.54 0.00 1.47", "Au -1.67 -2.36 -2.88", "Au 1.67 2.36 2.89", "Au 1.67 2.36 -2.89", "Au -1.67 -2.36 2.89", "Au 3.34 -2.36 0.00", "Au -3.34 2.36 0.00"]}}, "notes_on_the_results": {"doubts": ["The other methods borrow the main one's correction for the k-mesh. For this guest their difference from it changes between perfect supercells, so their bindings may be a tenth or more off."]}, "run_times": ["PBEsol relaxation of the host alone in the dipole's cell, with a search for lower electronic states, in our DFT code (630 atoms): 240 s on one H200.", "a search of a defect's sites and shapes, with the learned potential PET-MAD, 2 runs (243 to 630 atoms): 109 to 110 s each on 16 vCPUs (AMD EPYC).", "PBEsol relaxation of the defect in the dipole's cell, with a search for lower electronic states, in our DFT code, 6 runs (630 atoms): 155 to 170 s each on one H100.", "PBEsol single point of the host alone in the dipole's cell, on a finer mesh, in our DFT code (630 atoms): 78 s on one H200.", "PBEsol single point of the defect in the dipole's cell, on a finer mesh, in our DFT code, 3 runs (630 atoms): 158 to 167 s each on one H100.", "r²SCAN single point of the defect in the dipole's cell, with a search for lower electronic states, in our DFT code (630 atoms): 218 s on one H100.", "r²SCAN single point of the host alone in the dipole's cell, with a search for lower electronic states, in our DFT code (630 atoms): 214 s on one H100.", "RPBE single point of the defect in the dipole's cell, with a search for lower electronic states, in our DFT code (630 atoms): 144 s on one H100.", "RPBE single point of the host alone in the dipole's cell, with a search for lower electronic states, in our DFT code (630 atoms): 135 s on one H100.", "PBEsol relaxation of the host alone in the perfect supercell, with a search for lower electronic states, in our DFT code (243 atoms): 644 s on 16 vCPUs (AMD EPYC).", "PBEsol relaxation of the defect in the perfect supercell, with a search for lower electronic states, in our DFT code (243 atoms): 29 s on one H100.", "PBEsol single point of the host alone in the perfect supercell, on a finer mesh, in our DFT code (243 atoms): 26 s on one H100.", "PBEsol single point of the defect in the perfect supercell, on a finer mesh, in our DFT code (243 atoms): 28 s on one H100.", "r²SCAN single point of the defect in the perfect supercell, with a search for lower electronic states, in our DFT code (243 atoms): 33 s on one H100.", "r²SCAN single point of the host alone in the perfect supercell, with a search for lower electronic states, in our DFT code (243 atoms): 846 s on 16 vCPUs (AMD EPYC).", "RPBE single point of the defect in the perfect supercell, with a search for lower electronic states, in our DFT code (243 atoms): 22 s on one H100.", "RPBE single point of the host alone in the perfect supercell, with a search for lower electronic states, in our DFT code (243 atoms): 603 s on 16 vCPUs (AMD EPYC)."]}